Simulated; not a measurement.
{"material": "P6₃/mmc Al₅C₃N(0001) on C2/m MgV₂O₆(001)", "family": "junctions of semiconductors and insulators", "design": {"substrate": "MgV2O6", "film": "Al5C3N", "fit": 1}, "method": "One abrupt interface between two stoichiometric slabs in vacuum, at 0 K, with the film strained to the substrate. Indices are on the axes of each space group's standard setting. Each crystal was relaxed beforehand in r²SCAN+rVV10 in VASP. The learned potential PET-MAD ranked its faces and endings, and with D3 chose the arrangement, and but for magnetic metals and some other magnets set the film's thinning and inner displacements and each slab's far face, which DFT holds as they are. r²SCAN+rVV10 in our DFT code (PAW, 480 eV, dipole correction) relaxed up to 6 Å on each side of the interface, and the same atoms of each slab alone, for up to three pairs of endings. The values are those of the pair with the highest work of separation less the cost of its two cuts, which is the potential's less what the bare slabs gain in DFT. Band edges are those of the unstrained bulk crystals in HSE06, plus any spin–orbit shift from r²SCAN in VASP, lined up by the atoms' potentials in each slab's middle, and followed to the interface along any field there.", "check_against_measurements": {"summary": "The valence offsets were compared with published measurements on 103 pairs, whatever face was measured, and the conduction offsets on 40, many of them derived from measured gaps. They were 0.91 and 0.93 eV off (root mean square). Half of the valence offsets were within 0.38 eV, but 19 missed by over 1 eV, and the worst by 3.9 eV. Sorted afterwards, those with a face that is said to be made neutral by a partly filled plane, or with a warning of a field, did no better than predicting no change, and those with a gap of over 6 eV were about 1.2 eV off. The work and the dipole are unchecked. About a fifth of the library was added after this comparison: most of its magnets, ordered alloys and semimetals, every crystal of over 24 atoms, and those with Pr, Nd or a noble gas.", "properties": {"valence offset": {"bar": "missed, with a mean error in a change of 0.92 eV, against a bar of 0.35 and 1.76 for predicting no change", "least_change_taken_as_resolved": "0.95 eV"}, "conduction offset": {"bar": "missed, with a mean error in a change of 0.70 eV, against a bar of 0.35 and 1.42 for predicting no change", "least_change_taken_as_resolved": "0.95 eV"}}}, "known_limit": "Our DFT code often warns that a k-mesh, which is shifted off Γ, lacks the crystal's symmetry. For 107 bulk crystals with that warning, the HSE06 gaps were within 0.1 eV of VASP's. Its effect on the slabs is untested.", "warnings": ["Nothing tests how far the two crystals would react in time, or whether this interface could be grown. Other faces, endings or oxygen contents can give very different values."], "caution": "Some of these results are doubtful; see the notes after them.", "substrate": {"formula": "MgV2O6", "space_group": "C2/m", "lattice_lengths_A": [9.242, 3.469, 6.634], "face": "(001)", "cells_in_the_ending": 1, "outer_planes_before_relaxing": "O, V at 0.5 Å, O at 0.9 Å, O at 2.0 Å", "on_the_relaxed_bare_face": "each element's outermost atom lies at a depth of 0.0 Å for O, 0.6 Å for V and 2.8 Å for Mg", "hse06_gap_eV": 3.98, "r2scan_rvv10_gap_without_spin_orbit_coupling_eV": 2.85, "spin_orbit_coupling_included": false, "bare_ionisation_energy_eV": 8.02, "bare_electron_affinity_eV": 4.04}, "film": {"formula": "Al5C3N", "space_group": "P6_3/mmc", "lattice_lengths_A": [3.322, 3.322, 20.757], "face": "(0001)", "cells_in_the_ending": 1, "outer_planes_before_relaxing": "AlC, Al at 2.2 Å", "on_the_relaxed_bare_face": "each element's outermost atom lies at a depth of 0.0 Å for Al, 0.2 Å for C and 8.3 Å for N", "note": "The lattice lengths are the unstrained crystal's, and the bare levels the strained film's.", "hse06_gap_eV": 2.3, "r2scan_rvv10_gap_without_spin_orbit_coupling_eV": 1.8, "spin_orbit_coupling_included": false, "bare_ionisation_energy_eV": 4.94, "bare_electron_affinity_eV": 2.64}, "fit": "5 cells of Al₅C₃N(0001) on 3 of MgV₂O₆(001), with [11-20] along [010], in 48.1 Å² and 171 atoms; the film is strained by +4.4% and −3.6% in the plane and −0.1% along its normal", "values": {"valence_offset_eV": 2.71, "conduction_offset_eV": 1.03, "work_of_separation_J_per_m2": 1.21, "shortest_distance_across_A": 1.84, "interface_dipole_eV": -0.36, "alignment": "staggered (type II), with the lower conduction edge in MgV₂O₆ and the higher valence edge in Al₅C₃N"}, "standard_errors": {}, "definitions": {"valence_offset_eV": "The film's valence edge less the substrate's.", "conduction_offset_eV": "The film's conduction edge less the substrate's.", "work_of_separation_J_per_m2": "The energy to part the interface into two relaxed slabs, with the film still strained.", "shortest_distance_across_A": "The shortest distance between an atom of the substrate and one of the film.", "interface_dipole_eV": "How far joining raises the film's levels against the substrate's, from where a common vacuum level puts them."}, "search": ["the learned potential PET-MAD, with D3's dispersion, relaxed 32 placings of 2 pairs of endings, and has a work of separation of 1.33 J/m² for this one", "MgV₂O₆ ends, before relaxing and in one cell of its face, in O, V at 0.5 Å, O at 0.9 Å, O at 2.0 Å", "Al₅C₃N ends, before relaxing and in one cell of its face, in AlC, Al at 2.2 Å"], "other_endings": ["in the same DFT with Al₅C₃N ending in AlN, AlC at 2.1 Å, which ranks 0.41 J/m² behind: valence offset +2.80 eV, conduction offset +1.12 eV, dipole +0.04 eV and work of separation 0.81 J/m², with a bare ionisation energy of 5.26 eV for Al₅C₃N and Al–O nearest across (its joined cell's furthest atom, of O, moved 1.03 Å; less sure, for a field in a slab and next to no gap in the joined cell)"], "bonding": "shortest distance across 1.84 Å (Al–O, the film's atom first); contacts within 1.17 times their covalent radii and 0.7 Å of both atoms' shortest: Al–O 10.4 per nm² at 1.84–1.93 Å, C–V 4.2 per nm² at 2.42 Å", "structure": {"cell_A": [[3.469, 0.0, 0.0], [-1.734, 13.864, 0.0], [0.0, 0.0, 51.84]], "symbols": "O V O O Mg O O V O O V O O Mg O O V O O V O O Mg O O V O O V O O Mg O O V O O V O O Mg O O V O O V O O Mg O O V O O V O O Mg O O V O O V O O Mg O O V O O V O O Mg O O V O Al N Al C Al C Al C Al Al N Al C Al C Al C Al Al N Al C Al C Al C Al Al N Al C Al C Al C Al Al N Al C Al C Al C Al Al N Al C Al C Al C Al Al N Al C Al C Al C Al Al N Al C Al C Al C Al Al N Al C Al C Al C Al Al N Al C Al C Al C Al", "substrate_atoms": 81, "positions_from_the_learned_potential_A": [[1.74, 10.29, 6.57], [0.0, 10.53, 7.22], [0.0, 12.08, 7.7], [0.0, 9.61, 8.62], [-0.0, 13.18, 9.38], [1.74, 12.05, 10.09], [1.74, 9.6, 11.12], [1.74, 11.22, 11.53], [0.0, 11.47, 12.07], [1.73, 12.91, 12.82], [0.0, 13.17, 13.36], [1.73, 10.18, 13.75], [0.0, 12.34, 14.81], [1.73, 11.2, 15.49], [0.0, 10.07, 16.16], [1.73, 12.23, 17.22], [1.73, 13.86, 17.62], [1.73, 9.5, 18.15], [-0.0, 10.94, 18.9], [1.73, 11.21, 19.4], [1.74, 12.79, 19.89], [1.74, 10.34, 20.91], [-0.0, 9.42, 21.32], [0.0, 12.96, 22.57], [0.0, 11.07, 24.49], [0.0, 12.71, 24.25], [1.74, 13.3, 24.57], [1.74, 1.05, 6.57], [0.0, 1.29, 7.22], [0.0, 2.84, 7.7], [0.0, 0.37, 8.62], [-0.0, 3.94, 9.38], [1.74, 2.8, 10.09], [1.74, 0.35, 11.12], [1.74, 1.97, 11.53], [0.0, 2.22, 12.07], [1.73, 3.66, 12.82], [0.0, 3.93, 13.36], [1.73, 0.94, 13.75], [0.0, 3.1, 14.81], [1.73, 1.96, 15.49], [0.0, 0.83, 16.16], [1.73, 2.99, 17.22], [1.73, 4.62, 17.62], [1.73, 0.26, 18.15], [-0.0, 1.7, 18.9], [1.73, 1.95, 19.43], [1.74, 3.57, 19.87], [1.74, 1.09, 20.85], [0.0, 0.03, 21.6], [0.0, 3.94, 22.46], [0.0, 1.42, 23.05], [-0.0, 2.87, 23.75], [1.74, 3.07, 24.4], [0.0, 5.67, 6.57], [1.74, 5.91, 7.22], [1.74, 7.46, 7.7], [1.74, 4.99, 8.62], [1.73, 8.56, 9.38], [0.0, 7.42, 10.09], [0.0, 4.98, 11.12], [0.0, 6.6, 11.53], [1.73, 6.85, 12.07], [-0.0, 8.28, 12.82], [1.73, 8.55, 13.36], [-0.0, 5.56, 13.75], [1.73, 7.72, 14.81], [0.0, 6.58, 15.49], [1.73, 5.45, 16.16], [0.0, 7.61, 17.22], [0.0, 9.24, 17.62], [0.0, 4.88, 18.15], [1.73, 6.32, 18.9], [-0.0, 6.61, 19.37], [-0.0, 8.24, 19.75], [0.0, 5.84, 20.87], [1.73, 4.75, 21.45], [0.01, 8.14, 22.74], [0.0, 5.98, 24.42], [0.0, 7.65, 24.34], [1.74, 8.26, 24.68], [1.74, 4.81, 45.13], [0.01, 5.68, 45.27], [0.01, 5.68, 43.25], [1.74, 4.83, 42.93], [1.74, 4.81, 41.02], [0.0, 5.76, 40.03], [0.0, 3.94, 39.03], [0.0, 3.9, 37.11], [0.0, 5.82, 36.83], [0.0, 3.91, 34.84], [0.0, 5.82, 34.84], [0.0, 5.82, 32.86], [0.0, 3.9, 32.57], [0.0, 3.91, 30.64], [0.0, 5.75, 29.7], [1.74, 4.8, 28.68], [1.74, 4.85, 26.79], [0.01, 5.65, 26.32], [0.01, 2.04, 45.13], [1.74, 2.91, 45.27], [1.74, 2.91, 43.25], [0.01, 2.05, 42.93], [0.01, 2.03, 41.02], [1.74, 2.99, 40.03], [1.74, 1.17, 39.03], [1.74, 1.13, 37.11], [1.74, 3.04, 36.83], [1.74, 1.14, 34.84], [1.74, 3.05, 34.84], [1.74, 3.04, 32.86], [1.74, 1.13, 32.57], [1.74, 1.15, 30.62], [1.74, 2.97, 29.66], [0.01, 2.03, 28.58], [0.01, 2.05, 26.63], [1.74, 2.96, 26.32], [0.01, 13.13, 45.13], [0.01, 0.14, 45.27], [0.01, 0.14, 43.25], [0.01, 13.14, 42.93], [0.01, 13.12, 41.02], [0.0, 0.22, 40.03], [1.74, 12.26, 39.03], [1.74, 12.22, 37.11], [0.0, 0.27, 36.83], [1.74, 12.23, 34.84], [0.0, 0.28, 34.84], [0.0, 0.27, 32.86], [1.74, 12.22, 32.57], [1.74, 12.27, 30.65], [0.0, 0.21, 29.62], [0.01, 13.07, 28.6], [0.01, 13.08, 26.66], [0.0, 0.11, 26.33], [1.74, 10.36, 45.13], [0.01, 11.23, 45.27], [0.01, 11.23, 43.25], [1.74, 10.37, 42.93], [1.74, 10.35, 41.02], [0.0, 11.31, 40.03], [0.0, 9.49, 39.03], [0.0, 9.45, 37.11], [0.0, 11.36, 36.83], [0.0, 9.46, 34.84], [0.0, 11.37, 34.84], [0.0, 11.36, 32.86], [0.0, 9.45, 32.57], [0.0, 9.45, 30.66], [0.0, 11.31, 29.73], [1.74, 10.35, 28.78], [1.74, 10.37, 26.92], [0.0, 11.09, 26.43], [0.01, 7.58, 45.13], [1.74, 8.45, 45.27], [1.74, 8.45, 43.25], [0.01, 7.6, 42.93], [0.01, 7.58, 41.02], [1.74, 8.53, 40.03], [1.74, 6.71, 39.03], [1.74, 6.67, 37.11], [1.74, 8.59, 36.83], [1.74, 6.68, 34.84], [1.74, 8.59, 34.84], [1.74, 8.59, 32.86], [1.74, 6.67, 32.57], [1.74, 6.69, 30.66], [1.74, 8.51, 29.7], [0.01, 7.54, 28.66], [0.01, 7.6, 26.73], [1.74, 8.5, 26.51]], "relaxed_positions_A": [[1.74, 10.29, 6.57], [0.0, 10.53, 7.22], [0.0, 12.08, 7.7], [0.0, 9.61, 8.62], [-0.0, 13.18, 9.38], [1.74, 12.05, 10.09], [1.74, 9.6, 11.12], [1.74, 11.22, 11.53], [0.0, 11.47, 12.07], [1.73, 12.91, 12.82], [0.0, 13.17, 13.36], [1.73, 10.18, 13.75], [0.0, 12.34, 14.81], [1.73, 11.2, 15.49], [0.0, 10.07, 16.16], [1.73, 12.23, 17.22], [1.73, 13.86, 17.62], [1.73, 9.5, 18.15], [0.0, 10.94, 18.9], [1.73, 11.25, 19.38], [1.73, 12.84, 19.87], [1.73, 10.38, 20.92], [0.0, 9.48, 21.31], [0.0, 12.95, 22.56], [0.0, 11.06, 24.49], [0.0, 12.7, 24.25], [1.74, 13.3, 24.55], [1.74, 1.05, 6.57], [0.0, 1.29, 7.22], [0.0, 2.84, 7.7], [0.0, 0.37, 8.62], [-0.0, 3.94, 9.38], [1.74, 2.8, 10.09], [1.74, 0.35, 11.12], [1.74, 1.97, 11.53], [0.0, 2.22, 12.07], [1.73, 3.66, 12.82], [0.0, 3.93, 13.36], [1.73, 0.94, 13.75], [0.0, 3.1, 14.81], [1.73, 1.96, 15.49], [0.0, 0.83, 16.16], [1.73, 2.99, 17.22], [1.73, 4.62, 17.62], [1.73, 0.26, 18.15], [0.0, 1.7, 18.9], [1.73, 1.96, 19.43], [1.73, 3.58, 19.86], [1.73, 1.11, 20.86], [0.0, -0.01, 21.62], [0.0, 3.93, 22.45], [0.0, 1.41, 23.04], [0.0, 2.85, 23.74], [1.74, 3.05, 24.4], [0.0, 5.67, 6.57], [1.74, 5.91, 7.22], [1.74, 7.46, 7.7], [1.74, 4.99, 8.62], [1.73, 8.56, 9.38], [0.0, 7.42, 10.09], [0.0, 4.98, 11.12], [0.0, 6.6, 11.53], [1.73, 6.85, 12.07], [0.0, 8.28, 12.82], [1.73, 8.55, 13.36], [0.0, 5.56, 13.75], [1.73, 7.72, 14.81], [0.0, 6.58, 15.49], [1.73, 5.45, 16.16], [0.0, 7.61, 17.22], [0.0, 9.24, 17.62], [0.0, 4.88, 18.15], [1.73, 6.32, 18.9], [-0.0, 6.63, 19.38], [-0.0, 8.26, 19.76], [0.0, 5.85, 20.88], [1.74, 4.74, 21.47], [0.0, 8.14, 22.72], [0.0, 5.97, 24.39], [0.0, 7.65, 24.31], [1.74, 8.25, 24.66], [1.74, 4.81, 45.13], [0.01, 5.68, 45.27], [0.01, 5.68, 43.25], [1.74, 4.82, 42.93], [1.74, 4.8, 41.02], [0.0, 5.76, 40.03], [0.0, 3.94, 39.04], [0.0, 3.9, 37.12], [0.0, 5.81, 36.83], [0.0, 3.91, 34.85], [0.0, 5.82, 34.85], [0.0, 5.81, 32.86], [0.0, 3.9, 32.58], [0.0, 3.92, 30.65], [0.0, 5.75, 29.69], [1.74, 4.8, 28.67], [1.74, 4.85, 26.77], [0.0, 5.64, 26.28], [0.01, 2.03, 45.13], [1.74, 2.91, 45.27], [1.74, 2.91, 43.25], [0.01, 2.05, 42.93], [0.01, 2.03, 41.02], [1.74, 2.99, 40.03], [1.74, 1.16, 39.04], [1.74, 1.12, 37.12], [1.74, 3.04, 36.83], [1.74, 1.13, 34.85], [1.74, 3.05, 34.85], [1.74, 3.04, 32.86], [1.74, 1.12, 32.58], [1.74, 1.16, 30.63], [1.74, 2.96, 29.64], [0.0, 2.03, 28.59], [0.0, 2.04, 26.62], [1.74, 2.96, 26.3], [0.01, 13.13, 45.13], [0.01, 0.13, 45.27], [0.01, 0.13, 43.25], [0.01, 13.14, 42.93], [0.01, 13.12, 41.02], [0.0, 0.21, 40.03], [1.74, 12.26, 39.04], [1.74, 12.22, 37.12], [0.0, 0.27, 36.83], [1.74, 12.22, 34.85], [0.0, 0.27, 34.85], [0.0, 0.27, 32.86], [1.74, 12.21, 32.58], [1.74, 12.27, 30.66], [0.0, 0.2, 29.6], [0.0, 13.08, 28.61], [0.0, 13.07, 26.65], [0.0, 0.09, 26.31], [1.74, 10.35, 45.13], [0.01, 11.22, 45.27], [0.01, 11.22, 43.25], [1.74, 10.37, 42.93], [1.74, 10.35, 41.02], [0.0, 11.3, 40.03], [0.0, 9.48, 39.04], [0.0, 9.44, 37.12], [0.0, 11.36, 36.83], [0.0, 9.45, 34.85], [0.0, 11.36, 34.85], [0.0, 11.36, 32.86], [0.0, 9.44, 32.58], [0.0, 9.45, 30.67], [0.0, 11.31, 29.72], [1.74, 10.34, 28.77], [1.74, 10.36, 26.9], [0.0, 11.06, 26.41], [0.01, 7.58, 45.13], [1.74, 8.45, 45.27], [1.74, 8.45, 43.25], [0.01, 7.6, 42.93], [0.01, 7.57, 41.02], [1.74, 8.53, 40.03], [1.74, 6.71, 39.04], [1.74, 6.67, 37.12], [1.74, 8.59, 36.83], [1.74, 6.68, 34.85], [1.74, 8.59, 34.85], [1.74, 8.58, 32.86], [1.74, 6.67, 32.58], [1.74, 6.69, 30.67], [1.74, 8.5, 29.7], [0.0, 7.54, 28.67], [0.0, 7.6, 26.73], [1.74, 8.48, 26.48]], "largest_force_eV_per_A": 0.025}, "notes_on_the_results": {"warnings": ["The joined cell has next to no gap in r²SCAN, so the offsets depend on how the states there are filled.", "The joined cell has rearranged, moving an atom of O in MgV₂O₆ by 2.1 Å, and another search could end elsewhere."]}, "run_times": ["structure search with the learned potential PET-MAD and D3 (171 atoms): 513 s on 16 vCPUs (AMD EPYC).", "r²SCAN+rVV10 potentials and edges of a bulk crystal in our DFT code, 2 runs (9 to 18 atoms): 6 to 10 s each on 16 vCPUs (AMD EPYC).", "HSE06 band edges of a bulk crystal in our DFT code, 2 runs (9 to 18 atoms): 8 to 11 s each on 16 vCPUs (AMD EPYC, Intel Xeon).", "r²SCAN+rVV10 relaxation of a slab in our DFT code, 5 runs (81 to 171 atoms): 48 to 511 s each on 16 vCPUs (AMD EPYC).", "r²SCAN+rVV10 single point of a slab in our DFT code, 5 runs (81 to 171 atoms): 24 to 179 s each on 16 vCPUs (AMD EPYC, Intel Xeon)."]}